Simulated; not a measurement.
{"formula": "Y2NiGe4", "space_group": "Amm2", "property": "Bader charges", "method": {"name": "r²SCAN, with Bader's analysis of the density", "program": "our DFT code", "known_error": "In our tests on over 100 crystals, our DFT code's and VASP's mean charges of an element differed by 0.01 e in the median, and by about 0.3 e at most, in perchlorates, where our DFT code's match a calculation with all the electrons."}, "notes": ["Sites are numbered by element in the order of the structure's list, and are given only where an element's atoms differ by 0.05 e or more.", "A Bader charge is not an oxidation state: in a salt it's usually smaller, and in an alloy it also counts how the atoms share the space.", "Our own script averages the atoms' charges, and gives any maximum of the density on a bond between two like atoms of a non-metal or metalloid to those atoms.", "Electrons between the atoms, as in an electride, count as an atom's unless the density has a maximum there."], "structure": {"cell": {"a": 4.022, "b": 4.078, "c": 16.454}, "sites": [["Y", "2a", 0, 0, 0], ["Y", "2b", 0.5, 0, 0.2135], ["Ni", "2a", 0, 0, 0.7939], ["Ge", "2a", 0, 0, 0.366], ["Ge", "2a", 0, 0, 0.6537], ["Ge", "2b", 0.5, 0, 0.56], ["Ge", "2b", 0.5, 0, 0.8649]], "relaxed_in": "r²SCAN", "starting_structure": "a guess, made by putting other elements into another crystal's structure, and relaxing or resizing it with learned potentials"}, "values": {"mean_charges_e": {"Y": 1.68, "Ni": -0.56, "Ge": -0.7}, "charges_of_unlike_sites_e": {"Ge1": -0.47, "Ge2": -0.92, "Ge3": -0.93, "Ge4": -0.48}, "mean_basin_volumes_Å3": {"Y": 15.6, "Ni": 14.3, "Ge": 22.4}}, "ground_state": {"method": "r²SCAN", "program": "our DFT code", "energy_above_hull_meV_per_atom": 0, "magnetic_order": "none"}, "run_times": {"this_property": ["Our DFT code, r²SCAN single point with Bader charges (7 atoms, 630 k-points): 51 s on 4 vCPUs (AMD EPYC)."]}}